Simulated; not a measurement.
{"series": "Pairs of a vacancy of In with a defect on a site of Zn in crystalline InGaZnO4 with Ga and Zn ordered, at the charge -1", "what_changes": "the partner", "about": "These values are gathered from the members' own records, and the series may have further members that aren't given here. A pair of members is compared in the methods that have both. The methods disagree on it if two put it in opposite orders, each by more than any stated margin, and it's otherwise too close to tell if one is within that margin. Signs are counted likewise. A percentage is null where the mean size is within the margin. Agreement between methods doesn't show that they're right.", "quantities": [{"quantity": "the relaxation volume with the Fermi level tied to the valence band's edge, in Å³", "methods_and_checks": ["Plane-wave PAW DFT, from supercells' stresses, with each method on its own lattice. Against measurements, and as a share of their mean size, HSE06 missed the volumes of 12 dopants in Si, Ge, GaAs and diamond by 20% on average, the pressure shifts of 16 levels in Si, Ge, GaAs and InP by 19%, and the traceless dipoles of 6 defects in Si and diamond by 26%, with every clear sign right. Most of those levels' shifts are largely the band's own. No other host was checked, and so no oxide or nitride."], "members": [{"member": "Al on a site of Zn", "HSE06": -3.5, "DD-r²SCAN": -3.3, "HSEsol": -3.6}, {"member": "Ga on a site of Zn", "HSE06": -0.3, "DD-r²SCAN": -0.3, "HSEsol": -0.5}], "agreement": {"margin": 0.7, "all methods": {"on_each_member's_sign": {"agree": 1, "disagree": 0, "too_close_to_tell": 1}, "on_each_pair's_order": {"agree": 1, "disagree": 0}}, "DD-r²SCAN against HSE06": {"on_each_member's_sign": {"agree": 1, "disagree": 0, "too_close_to_tell": 1}, "on_each_pair's_order": {"agree": 1, "disagree": 0}, "mean_difference": 0.1, "mean_absolute_difference_as_percent_of_the_mean_size": 5.3, "mean_absolute_difference_in_changes_between_members_as_percent_of_their_mean_size": 6.3}, "HSEsol against HSE06": {"on_each_member's_sign": {"agree": 1, "disagree": 0, "too_close_to_tell": 1}, "on_each_pair's_order": {"agree": 1, "disagree": 0}, "mean_difference": -0.15, "mean_absolute_difference_as_percent_of_the_mean_size": 7.9, "mean_absolute_difference_in_changes_between_members_as_percent_of_their_mean_size": 3.1}}}]}